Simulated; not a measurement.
{"formula": "Sn(AsO4)F", "space_group": "Pnma", "property": "effective masses", "method": {"name": "r²SCAN without spin–orbit coupling or phonons, as the bare bands' conductivity masses, averaged over each edge's carriers at 300 K", "program": "The DFT code and BoltzTraP2 26.3.1", "known_error": "We have no test on bands as narrow as its holes', whose masses depend strongly on the functional, and whose real carriers often hop as small polarons, while in our tests the electrons' masses of 12 semiconductors were 8% off HSE06's."}, "notes": ["A carrier's mass is the harmonic mean over directions.", "The distance to the next band is the least at one k-point, among the states within 0.1 eV of the edge.", "The remaining notes are on the crystal's structure and ground state.", "The gap in r²SCAN is typically 20 to 30% too narrow, by our tests."], "structure": {"cell": {"a": 7.867, "b": 6.596, "c": 7.503}, "sites": [["Sn", "4c", 0.1234, 0.25, 0.2479], ["As", "4c", 0.3732, 0.25, 0.8711], ["O", "4c", 0.0532, 0.25, 0.5062], ["O", "4c", 0.1934, 0.25, 0.9911], ["O", "8d", 0.1262, 0.5519, 0.2312], ["F", "4c", 0.3732, 0.25, 0.3324]], "relaxed_in": "r²SCAN", "starting_structure": "a guess, made by putting other elements into another crystal's structure, and relaxing or resizing it with learned potentials"}, "values": {"electron_mass_mₑ": 0.38, "electron_masses_by_direction_mₑ": {"along b": 0.31, "along c": 0.43, "along a": 0.44}, "electron_density_of_states_mass_mₑ": 0.38, "effective_density_of_conduction_states_at_300_K_per_cm3": 6e+18, "conduction_bottom_at": "Γ", "distance_to_the_next_conduction_band_eV": 2.08, "hole_mass_mₑ": 3.8, "hole_masses_by_direction_mₑ": {"along b": 1.9, "along c": 5.4, "along a": 13}, "hole_density_of_states_mass_mₑ": 4.3, "effective_density_of_valence_states_at_300_K_per_cm3": 2.2e+20, "valence_top_at": "Γ", "distance_to_the_next_valence_band_eV": 0.0}, "ground_state": {"method": "r²SCAN", "program": "dft", "energy_above_hull_meV_per_atom": 0, "magnetic_order": "none"}, "run_times": {"this_property": ["r²SCAN single point with band energies, 6 runs (28 atoms, 36 k-points): from 11 s (bands at 36 k-points) to 35 s (bands at 320 k-points) on 16 vCPUs (AMD EPYC), summing to 2.5 min.", "BoltzTraP2, band interpolation and Boltzmann transport (28 atoms, 9 bands, 321 irreducible k-points): 9 s on 4 vCPUs (AMD EPYC).", "Together these used 41 vCPU-minutes."]}}